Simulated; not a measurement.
{"series": "Adsorption of the radicals CH3, NH2, OH and F on bare rutile TiO₂(110)", "what_changes": "the element", "about": "These values are gathered from the members' own records, and the series may have further members that aren't given here. A pair of members is compared in the methods that have both. The methods disagree on it if two put it in opposite orders, each by more than any stated margin, and it's otherwise too close to tell if one is within that margin. Signs are counted likewise. A percentage is null where the mean size is within the margin. Agreement between methods doesn't show that they're right.", "quantities": [{"quantity": "adsorption energy, in eV", "methods_and_checks": ["Plane-wave PAW DFT, with one adsorbate in a periodic slab's cell. A learned potential proposed the poses, r²SCAN+rVV10 relaxed the best, and the other functionals took its lowest structure, which they relaxed again on metals and left as it was elsewhere, so another form may be lower in them. Each value is for the lowest structure found in which the adsorbate stays whole, counted from the clean slab and the free adsorbate, and is negative for binding. A member that reacted in every start, or in effect in its lowest structure, is missing. Reactions weren't searched for and no barrier was calculated, so a member with no remark on a lower product may be only metastable too. Members can also differ in their cell, as each one's coverage shows, and unlike surfaces in their slab's thickness and in how fully they're ended."], "members": [{"member": "NH2", "note": "0.9 per nm²; N bonded to the surface's Ti at 2.18 Å; its class is unchecked against measurements", "r²SCAN+rVV10": -1.26, "rev-vdW-DF2": -1.17, "RPBE-D3": -1.04, "HSE06-D3": -1.22, "ωB97M-V": -1.23}, {"member": "OH", "note": "0.9 per nm²; O bonded to the surface's Ti at 1.78 Å, with 1 Ti–O bond of the slab opened; this state may have a partly filled band, so its energy may depend more than usual on the coverage; its class is unchecked against measurements; its own record has a doubt", "r²SCAN+rVV10": -1.35, "rev-vdW-DF2": -1.7, "RPBE-D3": -1.46, "HSE06-D3": -0.54}, {"member": "F", "note": "0.9 per nm²; F bonded to the surface's Ti at 1.75 Å; this state may have a partly filled band, so its energy may depend more than usual on the coverage; its class is unchecked against measurements; its own record has a doubt", "r²SCAN+rVV10": -2.51, "rev-vdW-DF2": -2.9, "RPBE-D3": -2.59, "HSE06-D3": -1.59}], "agreement": {"margin": 0.05, "all methods": {"on_each_member's_sign": {"agree": 3, "disagree": 0}, "on_each_pair's_order": {"agree": 2, "disagree": 1}}, "rev-vdW-DF2 against r²SCAN+rVV10": {"on_each_member's_sign": {"agree": 3, "disagree": 0}, "on_each_pair's_order": {"agree": 3, "disagree": 0}, "mean_difference": -0.217, "mean_absolute_difference_as_percent_of_the_mean_size": 16.2, "mean_absolute_difference_in_changes_between_members_as_percent_of_their_mean_size": 38.4}, "RPBE-D3 against r²SCAN+rVV10": {"on_each_member's_sign": {"agree": 3, "disagree": 0}, "on_each_pair's_order": {"agree": 3, "disagree": 0}, "mean_difference": 0.01, "mean_absolute_difference_as_percent_of_the_mean_size": 8.0, "mean_absolute_difference_in_changes_between_members_as_percent_of_their_mean_size": 26.4}, "HSE06-D3 against r²SCAN+rVV10": {"on_each_member's_sign": {"agree": 3, "disagree": 0}, "on_each_pair's_order": {"agree": 2, "disagree": 1}, "mean_difference": 0.59, "mean_absolute_difference_as_percent_of_the_mean_size": 34.6, "mean_absolute_difference_in_changes_between_members_as_percent_of_their_mean_size": 70.4}}}]}